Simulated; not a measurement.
{"property": "nucleation of a metal on a surface: a small cluster, flat against heaped", "metal": "Sb", "atoms": 6, "substrate": "W(110), with half a layer of O in threefold hollows (2×1)", "series": ["Sb clusters on W(110), with half a layer of O in threefold hollows (2×1), by the number of atoms", "Clusters of 6 atoms on W(110), with half a layer of O in threefold hollows (2×1), by the metal", "Clusters of 6 Sb atoms, by the substrate"], "slab": "The slab was cut from the bulk crystal, with 4 atomic layers. The lowest 2 are held at the bulk's places. Its cell has 72 atoms.", "method": "Plane-wave PAW DFT, with a dipole correction, a 3×3 k-mesh and 0.15 eV of Gaussian smearing, from which the energies are extrapolated to none. r²SCAN+rVV10 (cutoff 570 eV) chose the structures. RPBE (510 eV) and PBEsol (510 eV) relaxed those again wherever they give a value, with no wider search. All are on r²SCAN+rVV10's lattice. In the DFT code each final energy had a search for lower electronic states with collinear spins, which doesn't try every magnetic order. There is no spin–orbit, zero-point or thermal term, and no vibrations were calculated. The free atom is in each method's lowest state, which needn't be the real atom's.", "search": "The learned potentials PET-MAD-S v1.6.0 and PET-OMat-S v1.0.0 (with D3) and a third one relaxed 526 random, grown and altered starts, and any that split or came within 4.3 Å of its periodic image was dropped. r²SCAN+rVV10 at 450 eV on a 2×2 k-mesh shifted off Γ began to relax 22 of their low structures, and went on with 5, of which 2 had the full settings. A potential also chose some of the relaxations' steps, but every structure here ends on DFT's own forces (at most 0.06 eV/Å, or 0.08 in the other relaxed methods).", "definitions": "A cluster is heaped if an atom sits on top of others, or stands over 1.2 Å above one and clearly further from the slab, so an upright one counts. Any other is called flat, and can be tilted, puckered or even three-dimensional. Either may be a saddle. One under which a bond of the slab has parted counts apart, as reacted. Reactions, alloying and defects weren't searched for. But for their difference, the energies are of the lower of flat and heaped, and a positive binding is a gain.", "known_errors": "This method missed our own marks against measurements. In r²SCAN+rVV10, dimers' binding on metals had a median error of 47% (0.09 eV; always guessing the measured median gives 34%), too strong in 6 of 14, with the right sign in 10 of 11 changes over 0.1 eV. Lone atoms' binding, nearly all on metals, had a median error of 26% (0.53 eV; always guessing the measured median gives 15%), too strong in 21 of 26, with the right sign in 48 of 62 changes over 0.1 eV. Whether the flat cluster of six is the lower gave the observed wetting in 50 of 59 pairs, and wrongly said 'wets' in 9 and 'does not wet' in 0, while guessing that metals alone are wetted gets 50. No nitride, silica or passivated face was among these. A search of twice the effort from another seed, on 25 random pairs of this sort, ended over 0.1 eV lower for 8 of 129 structures and as much higher for 1 (by at most 1.2 eV, or 11% of that one's binding against free atoms). It found 6 forms that the first hadn't, and missed 3. With a denser mesh (and a metal one layer thicker) or a wider sheet, the binding per atom of 12 clusters of four against free atoms moved by at most 0.09 eV (2%). Heaped less flat moved by at most 0.11 eV (10% of its mean size), but for one case whose new search missed the lowest heap, by 2.0 eV.", "doubts": ["Some of these results are doubtful; see the notes after them."], "note": "Its flat form's atoms differ in height by 1.1 Å, so that form isn't a level layer.", "energies_eV": {"heaped less flat, for the whole cluster (positive if flat is lower)": {"r²SCAN+rVV10": 0.75, "RPBE": 0.28, "PBEsol": 0.78}, "binding per atom, against lone adatoms": {"r²SCAN+rVV10": -0.27, "RPBE": -0.26, "PBEsol": -0.26}, "binding of the last atom, against a lone adatom": {"r²SCAN+rVV10": -0.11, "RPBE": -0.16, "PBEsol": -0.03}, "binding per atom, against free atoms": {"r²SCAN+rVV10": 3.16, "RPBE": 2.4, "PBEsol": 3.44}, "binding against two clusters, of 4 and 2 atoms": {"r²SCAN+rVV10": -0.12, "RPBE": -0.27, "PBEsol": -0.04}, "binding against two clusters, of 3 and 3 atoms": {"r²SCAN+rVV10": -1.29, "RPBE": -1.29, "PBEsol": -1.38}}, "agreement_on_the_sign": {"heaped less flat, for the whole cluster (positive if flat is lower)": "all 3 methods agree", "binding per atom, against lone adatoms": "all 3 methods agree"}, "structures_in_r²SCAN+rVV10": {"surface_cell_ang": [[10.95, 0.0], [-3.65, 10.32]], "flat": {"shape": "three-dimensional", "raised_atoms": 0, "distances_between_neighbours_ang": [2.87, 2.94, 2.98, 3.01, 3.17, 3.27, 3.29], "each_atom's_nearest_in_the_slab_ang": ["O 2.13", "W 2.74, W 2.81, W 2.88, O 2.93", "W 2.81, W 2.90, W 3.08, O 3.09, O 3.15", "W 2.83, O 2.87, W 3.08, W 3.21, O 3.24", "W 2.90, W 2.92, W 2.95, O 3.17", "W 2.89, O 2.98, W 3.00, W 3.12, O 3.18, O 3.28"], "heights_over_the_clean_slab's_highest_atom_but_H_ang": [2.18, 1.06, 1.32, 1.41, 1.21, 1.36], "largest_move_of_a_slab_atom_but_H_ang": 0.18, "bader_charge_e": 0.25, "atoms'_Hirshfeld_moments_muB": [0.0, 0.0, 0.0, 0.0, 0.0, 0.0], "moment_of_the_cell_muB": 0.0, "work_function_eV": 4.48, "binding_within_the_cluster_lifted_off_and_frozen_eV": 7.91, "binding_of_that_frozen_cluster_to_the_slab_eV": 11.08, "distance_to_its_periodic_image_ang": 4.8, "atoms_from_its_middle_ang": ["Sb -0.06 -1.06 0.76", "Sb 0.49 4.66 -0.36", "Sb 1.65 1.59 -0.11", "Sb 2.82 -1.10 -0.01", "Sb -3.06 -0.74 -0.21", "Sb -1.84 -3.34 -0.07"], "nearest_slab_atoms_ang": ["O -0.11 -0.87 -1.36", "W 1.13 6.09 -2.61", "W -0.69 3.35 -2.55", "W 2.92 0.91 -2.52", "W 3.84 -1.69 -2.58", "O 5.29 -0.81 -1.45", "W 2.03 3.49 -2.51", "W -0.72 -4.24 -2.57", "W 0.27 0.82 -2.54", "W -4.31 -1.80 -2.60", "W -1.65 -1.71 -2.57", "O -2.21 4.28 -1.43", "W -2.55 0.91 -2.60", "O 0.82 -3.48 -1.40", "W 1.23 -1.80 -2.56", "O -1.17 1.75 -1.37", "W -3.38 -4.38 -2.57", "O 4.52 1.76 -1.41", "O -4.74 -3.42 -1.38", "W -1.50 5.95 -2.56", "O 3.57 4.30 -1.38"]}, "heaped": {"shape": "three-dimensional", "raised_atoms": 2, "distances_between_neighbours_ang": [2.81, 2.89, 2.95, 2.96, 2.96, 2.99, 3.02], "each_atom's_nearest_in_the_slab_ang": ["O 3.09, O 3.10", "W 2.85, W 2.97, O 3.07, W 3.08, O 3.09", "W 2.88, W 2.89, O 3.01, W 3.08, O 3.21, O 3.25", "W 2.82, O 2.89, W 3.13", "W 2.85, W 3.00, W 3.14, O 3.17, O 3.19", "O 3.12, O 3.13"], "heights_over_the_clean_slab's_highest_atom_but_H_ang": [2.76, 1.3, 1.31, 1.44, 1.3, 2.79], "largest_move_of_a_slab_atom_but_H_ang": 0.14, "bader_charge_e": 0.15, "atoms'_Hirshfeld_moments_muB": [0.0, 0.0, 0.0, 0.0, 0.0, 0.0], "moment_of_the_cell_muB": 0.0, "work_function_eV": 4.64, "binding_within_the_cluster_lifted_off_and_frozen_eV": 11.02, "binding_of_that_frozen_cluster_to_the_slab_eV": 7.22, "distance_to_its_periodic_image_ang": 5.2, "atoms_from_its_middle_ang": ["Sb 0.55 -1.32 0.94", "Sb 1.75 2.45 -0.51", "Sb -1.82 -2.42 -0.51", "Sb 2.92 -0.33 -0.38", "Sb -2.89 0.33 -0.52", "Sb -0.52 1.29 0.97"], "nearest_slab_atoms_ang": ["W 3.89 -0.92 -2.96", "W 2.99 1.65 -2.95", "W -2.49 1.69 -2.99", "W -1.57 -0.87 -2.93", "W -0.65 -3.45 -2.95", "O 5.42 -0.04 -1.81", "W 0.33 1.59 -2.98", "O 0.89 -2.73 -1.80", "O 4.54 2.53 -1.80", "W 2.07 4.27 -2.97", "W -3.30 -3.59 -2.94", "O -0.02 -0.05 -1.81", "O -1.05 2.60 -1.81", "W 1.29 -1.00 -2.96", "W -4.25 -1.02 -3.00", "O -4.75 -2.67 -1.80"]}}, "lone_adatom": {"binding_against_the_free_atom_eV": {"r²SCAN+rVV10": 3.43, "RPBE": 2.66, "PBEsol": 3.7}, "in_r²SCAN+rVV10": {"each_atom's_nearest_in_the_slab_ang": ["W 2.73, W 2.79, W 2.84, O 2.97"], "heights_over_the_clean_slab's_highest_atom_but_H_ang": [1.05], "largest_move_of_a_slab_atom_but_H_ang": 0.19, "bader_charge_e": -0.06, "atoms'_Hirshfeld_moments_muB": [0.0], "moment_of_the_cell_muB": 0.0, "work_function_eV": 5.09}}, "free_atom's_unpaired_electrons": {"r²SCAN+rVV10": 3.0, "RPBE": 3.0, "PBEsol": 3.0}, "clean_slab_in_r²SCAN+rVV10": {"work_function_eV": 5.13}, "other_runs": "Those of the lone adatom, the clean slab and the other references are in this pair's record of two atoms, and each smaller cluster's in its own.", "notes_on_the_results": {"doubts": ["With 4 Sb a learned potential gave a lower structure that came too near its periodic image, such as an endless chain, so a larger cell may hold a lower and longer shape."]}, "run_times": ["relaxations with a learned potential, and not DFT, 5 runs (78 atoms): 1 to 25 s each on one shared H100.", "search for a cluster's structures on the learned potential PET-MAD-S v1.6.0 (78 atoms): 335 s on 8 vCPUs (Intel Xeon).", "search for a cluster's structures on the learned potential PET-OMat-S v1.0.0 (78 atoms): 240 s on 8 vCPUs (Intel Xeon).", "r²SCAN+rVV10 points of a first look at a cluster, in the DFT code, 11 runs (78 atoms): 10 to 16 s each on one H100.", "r²SCAN+rVV10 points of a first look at a cluster (first steps chosen on PET-MAD-S v1.6.0, corrected to them), in the DFT code, 6 runs (78 atoms): 18 to 37 s each on one H100.", "r²SCAN+rVV10 points of a first look at a cluster (first steps chosen on PET-OMat-S v1.0.0, corrected to them), in the DFT code, 5 runs (78 atoms): 16 to 29 s each on one H100.", "r²SCAN+rVV10 points that relax a cluster (first steps chosen on PET-OMat-S v1.0.0, corrected to them), in the DFT code, 3 runs (78 atoms): 23 to 30 s each on one H100.", "r²SCAN+rVV10 points that relax a cluster (first steps chosen on PET-MAD-S v1.6.0, corrected to them), in the DFT code (78 atoms): 16 s on one H100.", "r²SCAN+rVV10 points that relax a cluster, with the search for lower states (first steps chosen on PET-MAD-S v1.6.0, corrected to them), in the DFT code, 2 runs (78 atoms): 57 s each on one H100.", "RPBE points that relax a cluster, with the search for lower states (first steps chosen on PET-MAD-S v1.6.0, corrected to them), in the DFT code, 2 runs (78 atoms): 36 to 37 s each on one H100.", "PBEsol points that relax a cluster, with the search for lower states (first steps chosen on PET-MAD-S v1.6.0, corrected to them), in the DFT code, 2 runs (78 atoms): 33 to 46 s each on one H100.", "r²SCAN+rVV10 single points of a cluster lifted off its slab, with the search for lower states, in the DFT code, 2 runs (6 atoms): 20 to 24 s each on one H100."]}